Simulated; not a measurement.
{"material": "P6₃/mmc NiAs(10-10) on P-3m1 Ba₃MgNb₂O₉(11-20)", "family": "metals on semiconductors and insulators", "design": {"substrate": "Ba3MgNb2O9", "film": "NiAs", "fit": 1}, "method": "One abrupt interface between two stoichiometric slabs in vacuum, at 0 K, with the film strained to the substrate. Each crystal was relaxed beforehand in r²SCAN+rVV10 in VASP. The learned potential PET-MAD ranked its faces and endings, and with D3 chose the arrangement, and but for a ferromagnet set the film's thinning and inner displacements and each slab's far face, which DFT holds as they are. r²SCAN+rVV10 in our DFT code (PAW, 480 eV, dipole correction) relaxed up to 6 Å on each side of the interface, and the same atoms of each slab alone, for up to three pairs of endings. The values are those of the pair with the highest work of separation less what its two cuts cost in the potential. Band edges are those of the unstrained bulk crystals in HSE06, plus any spin–orbit shift from r²SCAN in VASP, lined up by the atoms' potentials in each slab's middle, and followed to the interface along any field there.", "check_against_measurements": {"summary": "The barriers were compared with published measurements on 249 pairs, whatever face was measured and with a pair's two barriers related by its measured gap, and were 0.45 eV off for electrons and 0.53 for holes (root mean square), with the largest misses on wide gaps. Their differences between two substrates under one metal beat predicting none, though for electrons only narrowly without the gaps of over 5 eV, but those between two metals on one substrate didn't: they were 0.44 eV off against 0.38, though 70% of those measured at 0.2 eV or more had the right sign. The works were compared with those of 62 pairs, mostly from liquid drops on ceramics or glass and then raised by 28% (the median by which the solid metals' calculated surface energies exceed their liquids' measured surface tensions), and were 0.76 J/m² too high on average, most of all on nitrides, SiC and diamond, and their differences were worse than predicting none (1.04 against 0.54 J/m²). The dipole is unchecked. Where two metals' barriers were calculated to differ by 0.65 eV or more, the measured difference was typically a third of that, so a ranking of metals is the calculation's, and may not hold in real contacts. The 25 electron barriers that were calculated at 0.6 eV or less, with 1.5 eV or more for holes, were 0.5 eV too low on average. About a fifth of the library was added after this comparison: most of its magnets, ordered alloys and semimetals, every crystal of over 24 atoms, and those with Pr, Nd or a noble gas. Eleven electron barriers with those metals, seven of them Cr's, were then 0.77 eV off, or 0.43 without Cr on BN, which was 2.2 eV too low. Three more were stopped unfinished.", "properties": {"electron barrier": {"bar": "missed, with an error in a change of substrate of 0.63 eV, against a bar of 0.40 and 1.31 for predicting no change", "least_change_taken_as_resolved": "0.65 eV"}, "hole barrier": {"bar": "missed, with an error in a change of substrate of 0.80 eV, against a bar of 0.40 and 1.71 for predicting no change", "least_change_taken_as_resolved": "0.8 eV"}}, "failed": {"a barrier's change between two metals on one substrate": "an error of 0.44 eV, against a bar of 0.40 and 0.38 for predicting no change", "work of separation": "an error in a change of 1.04 J/m², against a bar of 0.45 and 0.54 for predicting no change"}}, "warnings": ["Nothing tests whether the two crystals would react, or whether this interface could be grown. Other faces, endings or oxygen contents can give very different values."], "caution": "Some of these results are doubtful; see the notes after them.", "substrate": {"formula": "Ba3MgNb2O9", "space_group": "P-3m1", "lattice_lengths_A": [5.762, 5.762, 7.072], "face": "(11-20)", "cells_in_the_ending": 1, "outer_planes_before_relaxing": "O₃, Ba₃MgNb₂O₃ at 1.4 Å, O₆ at 2.9 Å", "hse06_gap_eV": 4.26, "spin_orbit_coupling_included": true, "bare_ionisation_energy_eV": 7.1, "bare_electron_affinity_eV": 2.84}, "film": {"formula": "NiAs", "space_group": "P6_3/mmc", "lattice_lengths_A": [3.593, 3.593, 4.999], "face": "(10-10)", "cells_in_the_ending": 1, "outer_planes_before_relaxing": "As, Ni₂ at 1.0 Å, As at 2.1 Å", "bare_work_function_eV": 5.0}, "fit": "4 cells of NiAs(10-10) on 1 of Ba₃MgNb₂O₉(11-20), with [1-210] along [0001], in 70.6 Å² and 169 atoms; the film is strained by −0.2% and −1.6% in the plane and +1.0% along its normal", "values": {"electron_barrier_eV": 0.48, "hole_barrier_eV": 3.78, "work_of_separation_J_per_m2": 0.64, "shortest_distance_across_A": 1.87, "interface_dipole_eV": 1.68}, "standard_errors": {}, "definitions": {"electron_barrier_eV": "The substrate's conduction edge less the Fermi level.", "hole_barrier_eV": "The Fermi level less the substrate's valence edge.", "work_of_separation_J_per_m2": "The energy to part the interface into two relaxed slabs, with the film still strained.", "shortest_distance_across_A": "The shortest distance between an atom of the substrate and one of the film.", "interface_dipole_eV": "How far joining raises the film's levels against the substrate's, from where a common vacuum level puts them."}, "search": ["the learned potential PET-MAD, with D3's dispersion, relaxed 32 placings, and has a work of separation of 0.76 J/m² for this one", "Ba₃MgNb₂O₉ ends, before relaxing and in one cell of its face, in O₃, Ba₃MgNb₂O₃ at 1.4 Å, O₆ at 2.9 Å", "NiAs ends, before relaxing and in one cell of its face, in As, Ni₂ at 1.0 Å, As at 2.1 Å"], "other_endings": [], "bonding": "shortest distance across 1.87 Å (As–O, the film's atom first); contacts within 1.17 times their covalent radii and 0.7 Å of both atoms' shortest: As–O 2.8 per nm² at 1.87–1.89 Å, Ni–O 1.4 per nm² at 2.09 Å, As–Mg 1.4 per nm² at 2.90 Å, As–Nb 1.4 per nm² at 3.04 Å, As–Ba 2.8 per nm² at 3.31 Å, Ni–Ba 1.4 per nm² at 3.86 Å", "structure": {"cell_A": [[7.072, 0.0, 0.0], [0.0, 9.98, 0.0], [0.0, 0.0, 46.08]], "symbols": "O O O Ba Ba Ba Mg Nb Nb O O O O O O O O O Ba Ba Ba Mg Nb Nb O O O O O O O O O Ba Ba Ba Mg Nb Nb O O O O O O O O O Ba Ba Ba Mg Nb Nb O O O O O O O O O Ba Ba Ba Mg Nb Nb O O O O O O O O O Ba Ba Ba Mg Nb Nb O O O O O O O O O Ba Ba Ba Mg Nb Nb O O O O O O As Ni Ni As As Ni Ni As As Ni Ni As As Ni Ni As As Ni Ni As As Ni Ni As As Ni Ni As As Ni Ni As As Ni Ni As As Ni Ni As As Ni Ni As As Ni Ni As As Ni Ni As As Ni Ni As As Ni Ni As As Ni Ni As", "substrate_atoms": 105, "positions_from_the_learned_potential_A": [[0.17, 2.38, 7.05], [2.36, 5.95, 6.85], [4.81, 4.14, 6.77], [0.02, 0.08, 8.25], [4.77, 6.4, 8.1], [2.38, 3.41, 7.77], [3.49, 9.96, 8.42], [1.4, 6.6, 8.23], [5.79, 3.18, 7.94], [0.07, 5.15, 8.18], [2.2, 8.44, 8.06], [4.67, 1.57, 8.04], [4.8, 4.1, 9.5], [2.43, 5.94, 9.61], [7.03, 7.56, 9.48], [7.0, 2.43, 9.72], [2.25, 0.91, 9.56], [4.77, 9.07, 9.56], [7.04, 4.96, 10.97], [4.7, 1.73, 11.01], [2.36, 8.35, 11.1], [3.59, 4.96, 11.0], [1.24, 1.74, 11.01], [5.83, 8.31, 11.02], [0.0, 9.94, 11.02], [2.3, 3.31, 11.02], [4.8, 6.69, 11.03], [4.76, 9.13, 12.42], [2.31, 0.85, 12.42], [0.0, 2.49, 12.46], [0.0, 7.48, 12.46], [2.31, 5.84, 12.5], [4.76, 4.14, 12.5], [0.0, 9.98, 13.9], [4.72, 6.65, 13.9], [2.36, 3.33, 13.9], [3.54, 9.98, 13.9], [1.27, 6.65, 13.9], [5.8, 3.33, 13.9], [0.0, 4.99, 13.9], [2.31, 8.27, 13.9], [4.76, 1.71, 13.9], [4.76, 4.14, 15.3], [2.31, 5.84, 15.3], [0.0, 7.48, 15.34], [0.0, 2.49, 15.34], [2.31, 0.85, 15.38], [4.76, 9.13, 15.38], [0.0, 4.99, 16.78], [4.72, 1.66, 16.78], [2.36, 8.32, 16.78], [3.54, 4.99, 16.78], [1.27, 1.66, 16.78], [5.8, 8.32, 16.78], [0.0, 9.98, 16.78], [2.31, 3.28, 16.78], [4.76, 6.7, 16.78], [4.76, 9.13, 18.18], [2.31, 0.85, 18.18], [0.0, 2.49, 18.22], [0.0, 7.48, 18.22], [2.31, 5.84, 18.26], [4.76, 4.14, 18.26], [0.0, 9.98, 19.66], [4.72, 6.65, 19.66], [2.36, 3.33, 19.66], [3.54, 9.98, 19.66], [1.27, 6.65, 19.66], [5.8, 3.33, 19.66], [0.0, 4.99, 19.66], [2.31, 8.27, 19.66], [4.76, 1.71, 19.66], [4.76, 4.14, 21.06], [2.31, 5.84, 21.06], [0.0, 7.48, 21.1], [0.0, 2.49, 21.1], [2.31, 0.85, 21.14], [4.76, 9.13, 21.14], [7.07, 4.96, 22.51], [4.71, 1.7, 22.53], [2.37, 8.34, 22.48], [3.56, 4.99, 22.52], [1.26, 1.71, 22.56], [5.82, 8.34, 22.51], [0.0, 9.93, 22.56], [2.33, 3.28, 22.56], [4.79, 6.71, 22.54], [4.79, 9.07, 24.04], [2.25, 0.85, 24.01], [7.05, 2.47, 23.9], [7.06, 7.48, 24.07], [2.34, 5.9, 23.93], [4.76, 4.17, 24.03], [0.01, 9.95, 25.41], [4.76, 6.57, 25.36], [2.37, 3.32, 25.65], [3.5, 0.02, 25.31], [1.29, 6.61, 25.3], [5.79, 3.31, 25.43], [0.12, 4.96, 25.29], [2.24, 8.3, 25.44], [4.75, 1.7, 25.3], [4.97, 4.15, 26.85], [2.6, 5.79, 26.57], [0.08, 2.29, 26.6], [4.94, 8.82, 39.31], [6.71, 0.05, 38.23], [6.71, 7.61, 38.23], [1.41, 6.33, 37.4], [6.71, 8.83, 36.24], [1.41, 0.1, 35.24], [1.41, 7.57, 35.24], [6.71, 6.33, 34.19], [4.95, 8.83, 33.18], [6.7, 0.1, 32.16], [6.68, 7.59, 32.12], [1.4, 6.36, 31.21], [6.67, 8.76, 30.01], [5.04, 0.11, 28.97], [4.89, 7.59, 28.98], [6.85, 6.74, 27.9], [4.94, 3.83, 39.31], [6.71, 5.04, 38.23], [6.71, 2.62, 38.23], [1.41, 1.34, 37.4], [6.71, 3.84, 36.24], [1.41, 5.09, 35.24], [1.41, 2.58, 35.24], [6.71, 1.34, 34.19], [4.95, 3.84, 33.18], [6.71, 5.09, 32.14], [6.7, 2.59, 32.14], [1.41, 1.31, 31.18], [6.68, 3.73, 30.01], [5.12, 5.11, 28.76], [4.74, 2.56, 29.13], [6.77, 1.61, 28.27], [1.41, 8.82, 39.31], [3.18, 0.05, 38.23], [3.18, 7.61, 38.23], [4.94, 6.33, 37.4], [3.18, 8.83, 36.24], [4.94, 0.1, 35.24], [4.95, 7.57, 35.24], [3.18, 6.33, 34.19], [1.41, 8.83, 33.18], [3.19, 0.08, 32.15], [3.2, 7.58, 32.11], [4.97, 6.27, 31.01], [3.22, 8.97, 29.99], [1.31, 0.13, 29.12], [1.48, 7.62, 29.23], [3.07, 6.27, 28.28], [1.41, 3.83, 39.31], [3.18, 5.04, 38.23], [3.18, 2.62, 38.23], [4.94, 1.34, 37.4], [3.18, 3.84, 36.24], [4.94, 5.09, 35.24], [4.95, 2.58, 35.24], [3.18, 1.34, 34.19], [1.41, 3.84, 33.18], [3.2, 5.09, 32.14], [3.18, 2.59, 32.1], [4.94, 1.32, 31.11], [3.2, 4.05, 30.01], [1.22, 5.15, 29.21], [1.64, 2.57, 29.23], [3.13, 1.03, 27.93]], "relaxed_positions_A": [[0.17, 2.38, 7.05], [2.36, 5.95, 6.85], [4.81, 4.14, 6.77], [0.02, 0.08, 8.25], [4.77, 6.4, 8.1], [2.38, 3.41, 7.77], [3.49, 9.96, 8.42], [1.4, 6.6, 8.23], [5.79, 3.18, 7.94], [0.07, 5.15, 8.18], [2.2, 8.44, 8.06], [4.67, 1.57, 8.04], [4.8, 4.1, 9.5], [2.43, 5.94, 9.61], [7.03, 7.56, 9.48], [7.0, 2.43, 9.72], [2.25, 0.91, 9.56], [4.77, 9.07, 9.56], [7.04, 4.96, 10.97], [4.7, 1.73, 11.01], [2.36, 8.35, 11.1], [3.59, 4.96, 11.0], [1.24, 1.74, 11.01], [5.83, 8.31, 11.02], [0.0, 9.94, 11.02], [2.3, 3.31, 11.02], [4.8, 6.69, 11.03], [4.76, 9.13, 12.42], [2.31, 0.85, 12.42], [0.0, 2.49, 12.46], [0.0, 7.48, 12.46], [2.31, 5.84, 12.5], [4.76, 4.14, 12.5], [0.0, 9.98, 13.9], [4.72, 6.65, 13.9], [2.36, 3.33, 13.9], [3.54, 9.98, 13.9], [1.27, 6.65, 13.9], [5.8, 3.33, 13.9], [0.0, 4.99, 13.9], [2.31, 8.27, 13.9], [4.76, 1.71, 13.9], [4.76, 4.14, 15.3], [2.31, 5.84, 15.3], [0.0, 7.48, 15.34], [0.0, 2.49, 15.34], [2.31, 0.85, 15.38], [4.76, 9.13, 15.38], [0.0, 4.99, 16.78], [4.72, 1.66, 16.78], [2.36, 8.32, 16.78], [3.54, 4.99, 16.78], [1.27, 1.66, 16.78], [5.8, 8.32, 16.78], [0.0, 9.98, 16.78], [2.31, 3.28, 16.78], [4.76, 6.7, 16.78], [4.76, 9.13, 18.18], [2.31, 0.85, 18.18], [0.0, 2.49, 18.22], [0.0, 7.48, 18.22], [2.31, 5.84, 18.26], [4.76, 4.14, 18.26], [0.0, 9.98, 19.66], [4.72, 6.65, 19.66], [2.36, 3.33, 19.66], [3.54, 9.98, 19.66], [1.27, 6.65, 19.66], [5.8, 3.33, 19.66], [0.0, 4.99, 19.66], [2.31, 8.27, 19.66], [4.76, 1.71, 19.66], [4.76, 4.14, 21.06], [2.31, 5.84, 21.06], [0.0, 7.48, 21.1], [0.0, 2.49, 21.1], [2.31, 0.85, 21.14], [4.76, 9.13, 21.14], [7.06, 4.96, 22.53], [4.72, 1.71, 22.56], [2.36, 8.35, 22.5], [3.56, 4.98, 22.53], [1.26, 1.71, 22.57], [5.81, 8.34, 22.52], [0.0, 9.93, 22.55], [2.33, 3.28, 22.55], [4.79, 6.71, 22.52], [4.79, 9.08, 24.03], [2.26, 0.85, 24.01], [7.06, 2.46, 23.88], [7.06, 7.49, 24.06], [2.35, 5.91, 23.92], [4.77, 4.17, 24.03], [0.02, 9.94, 25.43], [4.76, 6.56, 25.35], [2.38, 3.32, 25.62], [3.51, 0.02, 25.32], [1.29, 6.6, 25.29], [5.8, 3.31, 25.47], [0.11, 4.96, 25.25], [2.24, 8.29, 25.41], [4.76, 1.7, 25.31], [4.96, 4.18, 26.86], [2.56, 5.79, 26.57], [0.1, 2.32, 26.59], [4.94, 8.82, 39.38], [6.71, 0.05, 38.3], [6.71, 7.61, 38.3], [1.41, 6.32, 37.46], [6.71, 8.82, 36.31], [1.41, 0.09, 35.31], [1.41, 7.57, 35.31], [6.71, 6.32, 34.26], [4.94, 8.82, 33.24], [6.71, 0.09, 32.26], [6.67, 7.6, 32.15], [1.39, 6.36, 31.24], [6.67, 8.86, 30.05], [4.95, 0.13, 29.05], [4.96, 7.57, 29.07], [6.85, 6.71, 27.92], [4.94, 3.83, 39.38], [6.71, 5.04, 38.3], [6.71, 2.62, 38.3], [1.41, 1.33, 37.46], [6.71, 3.83, 36.31], [1.41, 5.08, 35.31], [1.41, 2.58, 35.31], [6.71, 1.33, 34.26], [4.94, 3.83, 33.24], [6.71, 5.08, 32.19], [6.71, 2.59, 32.17], [1.42, 1.31, 31.22], [6.68, 3.81, 30.04], [5.04, 5.08, 28.74], [4.85, 2.58, 29.21], [6.78, 1.54, 28.27], [1.41, 8.82, 39.38], [3.18, 0.05, 38.3], [3.18, 7.61, 38.3], [4.94, 6.32, 37.46], [3.18, 8.82, 36.31], [4.94, 0.09, 35.31], [4.95, 7.57, 35.31], [3.18, 6.32, 34.26], [1.41, 8.82, 33.24], [3.19, 0.06, 32.2], [3.2, 7.57, 32.21], [4.97, 6.25, 31.03], [3.21, 8.9, 30.04], [1.38, 0.14, 29.17], [1.41, 7.63, 29.27], [3.06, 6.36, 28.27], [1.41, 3.83, 39.38], [3.18, 5.04, 38.3], [3.18, 2.62, 38.3], [4.94, 1.33, 37.46], [3.18, 3.83, 36.31], [4.94, 5.08, 35.31], [4.95, 2.58, 35.31], [3.18, 1.33, 34.26], [1.41, 3.83, 33.24], [3.19, 5.09, 32.16], [3.18, 2.58, 32.18], [4.94, 1.3, 31.16], [3.21, 3.99, 30.03], [1.29, 5.15, 29.24], [1.54, 2.6, 29.29], [3.12, 1.11, 27.97]], "largest_force_eV_per_A": 0.071}, "notes_on_the_results": {"known_limit": "An outer plane is only partly filled on Ba₃MgNb₂O₉(11-20) (which keeps O₃ of a plane of O₆). Such a face's bare levels may be far from a real surface's, and so may the line-up where the crystals hardly bond. Against measurements of liquid metals on crystals with a gap, this method's works of separation did worse than predicting no change. They are those of ideal, clean faces, and can be many times the measured ones, above all on diamond, SiC and nitrides."}, "run_times": ["structure search with the learned potential PET-MAD and D3 (169 atoms): 410 s on 16 vCPUs (AMD EPYC).", "r²SCAN+rVV10 potentials and edges of a bulk crystal in our DFT code (15 atoms): 8 s on 16 vCPUs (AMD EPYC).", "HSE06 band edges of a bulk crystal in our DFT code (15 atoms): 10 s on 16 vCPUs (AMD EPYC).", "r²SCAN+rVV10 relaxation of a slab in our DFT code, 3 runs (64 to 169 atoms): 53 to 745 s each on 16 vCPUs (AMD EPYC, Intel Xeon).", "r²SCAN+rVV10 single point of a slab in our DFT code (169 atoms): 455 s on 60 vCPUs (AMD EPYC).", "r²SCAN+rVV10 single point of a slab in our DFT code, 2 runs (64 to 105 atoms): 117 to 127 s each on 16 vCPUs (AMD EPYC)."]}